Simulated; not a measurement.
{"reaction": "Ni(tmeda)Cl2 + N2H4 → Ni(NH2NH)(tmeda)Cl + HCl", "what": "Protolysis in the gas: the NH2NH of N2H4 takes the place of Cl on Ni, and that leaves with its H.", "abbreviations": {"tmeda": "tetramethylethylenediamine, C6H16N2"}, "about": "One reaction of two uncharged molecules in the gas. The first is a precursor for atomic layer or chemical vapour deposition, a fragment of one or the product of its earlier exchanges, and the other a co-reactant, etchant, by-product or radical that it may meet. Such reactions run where doses overlap, and are only analogues of those on a surface. The reaction was listed by rule, so the same pair may react faster in another way, and its molecules may never have been made. Each is taken as a monomer, though some, such as BH3 and many of Al's, dimerise. Formulas show which atoms are joined, and no multiple bonds.", "method": {"program": "PySCF 2.15.1, in Gaussian basis sets with density fitting. Elements beyond Kr have scalar-relativistic core potentials, and lighter ones no relativity.", "search": "The learned potential OrbMol-v2 searched each molecule's shapes, conformers and spins. It sought the path from random guesses with the bonds half made, and by drawing the free molecules together, and followed each saddle down on both sides. Isomers of one complex are taken to interconvert freely.", "structures": "The lowest few forms of each molecule and the lowest path's saddles were relaxed in ωB97X-D3(BJ), in def2-TZVP with def2-SVP on C and H. So were that path's intermediates, and the reactants' complex and the deepest one where the potential binds them by over 34 kJ/mol, in one whole spin. That functional also gave the harmonic vibrations (by finite differences), the dipoles, the Mayer bond orders and the Hirshfeld charges, whose free atoms are spherical, spin-restricted Hartree–Fock ones. A structure that is marked as repeated is ωB97X-V's instead, as are its vibrations.", "energies": "Single points on those structures in def2-TZVPD, with no counterpoise correction. ωB97M-V is the main method, and each molecule has the spin that is lowest in it. Open shells are unrestricted, and so is a singlet saddle, pair's complex or molecule with a partly filled d shell, where ωB97X-D3(BJ) finds that lower. Those states were tested for stability only in that functional, from which the others start. The d⁰ molecules of Cr, Ru and Os were tested too, unless a doubt says otherwise, but are taken as open shells only where all four functionals prefer that by 8 kJ/mol or more, since exact exchange favours it. Other singlet molecules are restricted and untested. r²SCAN has no exact exchange, and usually puts barriers too low. Spin–orbit coupling is left out, but for the levels of free O, OH and halogen atoms, which are from separate first-order PBE0 runs in our DFT code.", "thermal_terms": "Ideal gases at 1 bar, of rigid rotors with unscaled harmonic vibrations, each in one conformer. The entropy of modes under about 100 cm⁻¹ is damped by Grimme's formula. All the methods share these terms.", "rates": "Transition-state theory from the free reactants over each saddle, with Eckart's tunnelling. That is in series with their meeting, as hard spheres 5 Å across, and with the products' parting, by detailed balance with such a meeting (or for a single product, with its falling apart at kT/h). They're forward rates, in the limit of high pressure, with any complex in a steady state. An error of 10 kJ/mol changes one eightfold at 300 °C. The shared entropies' error can be tenfold too, and isn't in the spread."}, "known_errors": ["Against measurements on small molecules, ωB97M-V missed three of our five marks. Its reaction enthalpies are off by 7 kJ/mol on average (8%) in 27 cases with no transition metal, which passed, and by 20 (24%) in 14 with one, which missed. Its 16 rates of abstraction are off threefold on average, which passed. Its 12 other rates are off twentyfold, and their changes between like cases by 106%, which missed. The worst are its only two of transition metals: Ti(NMe2)4 with NH3 is ten million times too slow, for no known reason, and Fe(CO)4 with H2, which changes spin, 20,000 times too fast. Its 20 activation energies are off by 7 kJ/mol (42%), which missed. In that order CCSD(T), which lacks that Ti case, is off by 6%, 16%, elevenfold, eightfold and 21%. Four more cases have no calculated rate. Nearly all the rates are of silanes and germanes, and none is of Mo, W, Ru, Rh or Ir, nor of an exchange between centres, a silylation, an addition to an oxo or a transfer of O.", "In 47 random cases with a rate, most of them small, a separate search from other random starts gave one over ten times higher in 1 (2%), by 300,000 times, and over ten times lower in 2.", "DFT refines only the potential's lowest saddle for a stage, unless that fails. "], "molecules": {"Ni(tmeda)Cl2": {"spin": "triplet", "reacting_bonds": ["Ni–Cl 2.21 Å, order 0.83"], "charges_e": ["Ni +0.28"], "dipole_D": 8.09, "symmetry_number": 2}, "N2H4": {"spin": "singlet", "reacting_bonds": ["H–N 1.02 Å, order 0.99"], "dipole_D": 2.04, "symmetry_number": 2}, "Ni(NH2NH)(tmeda)Cl": {"spin": "triplet", "other_spins_over_it_kJ_mol": {"singlet": {"ωB97M-V": 13.1, "PW6B95-D3(BJ)": 2.8, "PBE0-D3(BJ)": 7.8, "r²SCAN-D4": -5.3}}, "reacting_bonds": ["Ni–N 1.95 Å, order 0.67; summed over that group's 2 donor atoms, 0.97"], "charges_e": ["Ni +0.23"], "dipole_D": 5.53, "symmetry_number": 1}, "HCl": {"spin": "singlet", "reacting_bonds": ["H–Cl 1.28 Å, order 0.99"], "dipole_D": 1.26, "symmetry_number": 1}}, "reaction_enthalpy_at_298_K_kJ_mol": {"ωB97M-V": 134.9, "PW6B95-D3(BJ)": 136.9, "PBE0-D3(BJ)": 141.5, "r²SCAN-D4": 127.3, "range": "14.2 kJ/mol, 11% of their mean size", "signs": "agree"}, "of_which_zero_point_kJ_mol": -15.7, "reaction_entropy_at_298_K_J_mol_K": -20.3, "ωB97M-V_reaction_free_energy_at_1_bar_kJ_mol": {"100 °C": 142.4, "200 °C": 144.1, "300 °C": 145.5, "400 °C": 146.7}, "paths": [{"whole_spin": "triplet", "tries": 92, "path": "The lowest found. A lower one may exist.", "stages": [{"no_barrier": "On the potential the free products can fall together into the reactants' complex with no barrier. ωB97X-D3(BJ) single points at 21 places on that approach, from +3 to -214 kJ/mol over those molecules in their lowest spins, show none over 4 kJ/mol, though one between two of them wouldn't show, and that functional and basis tend to bind more than ωB97M-V does."}]}], "rates": {"no_saddle": "The methods enter only by the reaction's free energy, so their agreement says nothing of the rate's error.", "°C": [100, 200, 300, 400], "log10_rate_constant_cm3_per_molecule_and_s": {"ωB97M-V": [-29.3, -25.3, -22.6, -20.7], "PW6B95-D3(BJ)": [-29.6, -25.5, -22.8, -20.8], "PBE0-D3(BJ)": [-30.3, -26.0, -23.2, -21.2], "r²SCAN-D4": [-28.3, -24.4, -21.9, -20.1], "range": [2.0, 1.6, 1.3, 1.1]}, "ωB97M-V_log10_chance_per_collision": [-20.0, -15.9, -13.3, -11.4], "ωB97M-V_limited_at_300_°C_by": "the products' parting, so this is only a ceiling, and the need to line up can make the real rate far lower"}, "doubts": ["Some of these results are doubtful; see the notes after them."], "notes_on_the_results": {"doubts": ["Ni(NH2NH)(tmeda)Cl is lower as a singlet in r²SCAN-D4 (5 kJ/mol), but every method's values are for the triplet."]}, "run_times": ["search over shapes, conformers and spins, with the learned potential OrbMol-v2, 2 runs (27 to 31 atoms): 150 to 242 s each on 16 vCPUs (AMD EPYC).", "ωB97X-D3(BJ) relaxations and vibrations, and single points in four functionals, in PySCF, 2 runs (27 to 31 atoms): 5,583 to 14,791 s each on 16 vCPUs (Intel Xeon).", "search over shapes, conformers and spins, with the learned potential OrbMol-v2, 2 runs (2 to 6 atoms): 10 to 16 s each on 4 vCPUs (AMD EPYC).", "ωB97X-D3(BJ) relaxations and vibrations, and single points in four functionals, in PySCF, 2 runs (2 to 6 atoms): 8 to 35 s each on 4 vCPUs (AMD EPYC).", "search for a reaction's path, with the learned potential OrbMol-v2 (33 atoms): 1,085 s on 16 vCPUs (Intel Xeon).", "ωB97X-D3(BJ) single points along a path, in PySCF (33 atoms): 4,835 s on 16 vCPUs (Intel Xeon).", "ωB97X-D3(BJ) relaxation of a complex, its vibrations, and single points in four functionals, in PySCF (33 atoms): 13,858 s on 16 vCPUs (Intel Xeon).", "ωB97X-V relaxation of a complex, its vibrations, and single points in four functionals, in PySCF (33 atoms): 9,510 s on 32 vCPUs (AMD EPYC)."]}